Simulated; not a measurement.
{"material": "Pnma YF₃(010) on P2₁/c SrBiO₃(10-1)", "family": "junctions of semiconductors and insulators", "design": {"substrate": "SrBiO3", "film": "YF3", "fit": 1}, "method": "One abrupt interface between two stoichiometric slabs in vacuum, at 0 K, with the film strained to the substrate. Indices are on the axes of each space group's standard setting. Each crystal was relaxed beforehand in r²SCAN+rVV10 in VASP. The learned potential PET-MAD ranked its faces and endings, and with D3 chose the arrangement, and but for magnetic metals and some other magnets set the film's thinning and inner displacements and each slab's far face, which DFT holds as they are. r²SCAN+rVV10 in our DFT code (PAW, 480 eV, dipole correction) relaxed up to 6 Å on each side of the interface, and the same atoms of each slab alone, for up to three pairs of endings. The values are those of the pair with the highest work of separation less the cost of its two cuts, which is the potential's less what the bare slabs gain in DFT. Band edges are those of the unstrained bulk crystals in HSE06, plus any spin–orbit shift from r²SCAN in VASP, lined up by the atoms' potentials in each slab's middle, and followed to the interface along any field there.", "check_against_measurements": {"summary": "The valence offsets were compared with published measurements on 103 pairs, whatever face was measured, and the conduction offsets on 40, many of them derived from measured gaps. They were 0.91 and 0.93 eV off (root mean square). Half of the valence offsets were within 0.38 eV, but 19 missed by over 1 eV, and the worst by 3.9 eV. Sorted afterwards, those with a face that is said to be made neutral by a partly filled plane, or with a warning of a field, did no better than predicting no change, and those with a gap of over 6 eV were about 1.2 eV off. The work and the dipole are unchecked. About a fifth of the library was added after this comparison: most of its magnets, ordered alloys and semimetals, every crystal of over 24 atoms, and those with Pr, Nd or a noble gas.", "properties": {"valence offset": {"bar": "missed, with a mean error in a change of 0.92 eV, against a bar of 0.35 and 1.76 for predicting no change", "least_change_taken_as_resolved": "0.95 eV"}, "conduction offset": {"bar": "missed, with a mean error in a change of 0.70 eV, against a bar of 0.35 and 1.42 for predicting no change", "least_change_taken_as_resolved": "0.95 eV"}}}, "warnings": ["Spin–orbit coupling may close or invert SrBiO₃'s gap, which these edges don't allow for, so they may be out by a few tenths of an eV.", "Nothing tests how far the two crystals would react in time, or whether this interface could be grown. Other faces, endings or oxygen contents can give very different values."], "caution": "Some of these results are doubtful; see the notes after them.", "substrate": {"formula": "SrBiO3", "space_group": "P2_1/c", "lattice_lengths_A": [5.937, 6.121, 10.35], "face": "(10-1)", "cells_in_the_ending": 1, "outer_planes_before_relaxing": "O, O at 0.6 Å, O at 1.2 Å, Sr₂Bi₂ at 1.9 Å (the cut goes through a plane of O₂, and leaves it partly filled, with O)", "on_the_relaxed_bare_face": "each element's outermost atom lies at a depth of 0.0 Å for O, 0.7 Å for Sr and 1.2 Å for Bi", "hse06_gap_eV": 1.09, "r2scan_rvv10_gap_without_spin_orbit_coupling_eV": 0.68, "spin_orbit_coupling_included": true, "bare_ionisation_energy_eV": 5.18, "bare_electron_affinity_eV": 4.09}, "film": {"formula": "YF3", "space_group": "Pnma", "lattice_lengths_A": [6.37, 6.835, 4.34], "face": "(010)", "cells_in_the_ending": 1, "outer_planes_before_relaxing": "F₂, Y₂F₂ at 1.3 Å, F₂ at 2.6 Å", "on_the_relaxed_bare_face": "each element's outermost atom lies at a depth of 0.0 Å for F and 1.3 Å for Y", "note": "The lattice lengths are the unstrained crystal's, and the bare levels the strained film's.", "hse06_gap_eV": 10.31, "r2scan_rvv10_gap_without_spin_orbit_coupling_eV": 8.72, "spin_orbit_coupling_included": true, "bare_ionisation_energy_eV": 10.96, "bare_electron_affinity_eV": 0.64}, "fit": "2 cells of YF₃(010) on 1 of SrBiO₃(10-1), with [100] along [010], in 51.9 Å² and 176 atoms; the film is strained by −2.3% and −3.9% in the plane and +2.5% along its normal", "values": {"valence_offset_eV": -4.38, "conduction_offset_eV": 4.85, "work_of_separation_J_per_m2": 1.03, "shortest_distance_across_A": 2.25, "interface_dipole_eV": 1.4, "alignment": "straddling (type I), with the lower conduction edge in SrBiO₃ and the higher valence edge in SrBiO₃"}, "standard_errors": {"work_of_separation_J_per_m2": 0.01, "valence_offset_eV": 0.05, "conduction_offset_eV": 0.05, "interface_dipole_eV": 0.11, "shortest_distance_across_A": 0.01}, "definitions": {"valence_offset_eV": "The film's valence edge less the substrate's.", "conduction_offset_eV": "The film's conduction edge less the substrate's.", "work_of_separation_J_per_m2": "The energy to part the interface into two relaxed slabs, with the film still strained.", "shortest_distance_across_A": "The shortest distance between an atom of the substrate and one of the film.", "interface_dipole_eV": "How far joining raises the film's levels against the substrate's, from where a common vacuum level puts them.", "standard_errors": "Rough allowances for tied endings, a field in a slab, charge in r²SCAN's bands or a semimetal's gap on the k-mesh. They aren't statistical, and leave out the method's own error."}, "search": ["the learned potential PET-MAD, with D3's dispersion, relaxed 32 placings of 2 pairs of endings, and has a work of separation of 1.07 J/m² for this one", "SrBiO₃ ends, before relaxing and in one cell of its face, in O, O at 0.6 Å, O at 1.2 Å, Sr₂Bi₂ at 1.9 Å (the cut goes through a plane of O₂, and leaves it partly filled, with O)", "YF₃ ends, before relaxing and in one cell of its face, in F₂, Y₂F₂ at 1.3 Å, F₂ at 2.6 Å"], "other_endings": ["in the same DFT with SrBiO₃ ending in O₂, O at 0.6 Å, Sr₂Bi₂ at 1.3 Å, O at 1.9 Å, which ranks 0.02 J/m² behind: valence offset −4.48 eV, conduction offset +4.75 eV, dipole +1.62 eV and work of separation 1.01 J/m², with a bare ionisation energy of 4.86 eV for SrBiO₃ and Y–O nearest across (its joined cell's furthest atom, of F, moved 1.06 Å)", "another pair of endings ties with the first, in this ranking or in the potential's alone, so its values could have come first"], "bonding": "shortest distance across 2.25 Å (Y–O, the film's atom first); contacts within 1.17 times their covalent radii and 0.7 Å of both atoms' shortest: Y–O 3.9 per nm² at 2.25–2.31 Å, F–Sr 5.8 per nm² at 2.39–2.62 Å", "structure": {"cell_A": [[6.121, 0.0, 0.0], [0.0, 8.479, 0.0], [0.0, 0.0, 57.6]], "symbols": "O O O Sr Bi Bi Sr O O O O O O Sr Bi Bi Sr O O O O O O Sr Bi Bi Sr O O O O O O Sr Bi Bi Sr O O O O O O Sr Bi Bi Sr O O O O O O Sr Bi Bi Sr O O O O O O Sr Bi Bi Sr O O O O O O Sr Bi Bi Sr O O O F F Y Y F F F F F F Y Y F F F F F F Y Y F F F F F F Y Y F F F F F F Y Y F F F F F F Y Y F F F F F F Y Y F F F F F F Y Y F F F F F F Y Y F F F F F F Y Y F F F F F F Y Y F F F F F F Y Y F F F F", "substrate_atoms": 80, "positions_from_the_learned_potential_A": [[4.24, 8.45, 6.62], [0.94, 8.11, 6.96], [2.3, 2.08, 7.75], [5.49, 6.58, 7.84], [2.77, 4.23, 7.85], [2.67, 8.47, 7.88], [5.8, 1.71, 7.33], [3.13, 6.5, 8.48], [4.81, 3.99, 8.15], [4.91, 0.51, 9.24], [2.18, 4.09, 9.87], [1.93, 0.25, 9.9], [0.15, 6.45, 10.24], [3.38, 2.09, 10.75], [6.12, 0.01, 10.84], [0.11, 4.24, 10.82], [2.77, 6.4, 10.9], [5.95, 2.03, 11.46], [4.36, 7.99, 11.94], [4.23, 4.68, 12.08], [1.17, 8.04, 12.55], [1.3, 4.73, 12.69], [2.8, 2.22, 13.18], [5.81, 6.37, 13.72], [3.06, 4.24, 13.8], [3.06, 8.48, 13.8], [0.31, 2.11, 13.88], [3.32, 6.26, 14.41], [4.82, 3.75, 14.9], [4.95, 0.44, 15.05], [1.89, 3.8, 15.52], [1.76, 0.49, 15.66], [0.26, 6.46, 16.15], [3.37, 2.13, 16.69], [0.0, 8.48, 16.77], [0.0, 4.24, 16.77], [2.75, 6.35, 16.84], [5.87, 2.02, 17.38], [4.36, 7.99, 17.87], [4.23, 4.68, 18.02], [1.17, 8.04, 18.48], [1.3, 4.73, 18.63], [2.8, 2.22, 19.12], [5.81, 6.37, 19.66], [3.06, 4.24, 19.73], [3.06, 8.48, 19.73], [0.31, 2.11, 19.81], [3.32, 6.26, 20.35], [4.82, 3.75, 20.84], [4.95, 0.44, 20.98], [1.89, 3.8, 21.45], [1.76, 0.49, 21.6], [0.26, 6.46, 22.09], [3.37, 2.13, 22.62], [0.0, 8.48, 22.7], [0.0, 4.24, 22.7], [2.75, 6.35, 22.78], [5.87, 2.02, 23.32], [4.36, 7.99, 23.81], [4.23, 4.68, 23.95], [1.17, 8.04, 24.42], [1.34, 4.77, 24.45], [2.92, 2.23, 25.12], [5.8, 6.34, 25.57], [3.01, 4.26, 25.62], [3.07, 8.41, 25.71], [0.12, 2.11, 25.8], [3.26, 6.26, 26.25], [4.67, 3.91, 26.91], [5.16, 0.08, 26.78], [1.63, 3.66, 27.12], [2.03, 0.2, 27.9], [0.52, 6.17, 27.87], [3.21, 2.31, 28.52], [0.08, 8.38, 28.62], [0.13, 4.24, 28.63], [2.9, 6.17, 28.79], [5.79, 2.2, 28.57], [4.89, 5.14, 29.87], [1.84, 4.06, 29.82], [2.01, 8.39, 50.98], [5.07, 0.96, 50.98], [0.72, 1.18, 49.68], [3.78, 8.17, 49.68], [2.88, 6.14, 49.72], [5.94, 7.45, 49.72], [5.03, 0.97, 48.34], [1.97, 8.37, 48.34], [0.96, 6.23, 47.48], [4.02, 7.35, 47.48], [5.26, 5.99, 46.16], [2.2, 7.6, 46.16], [3.1, 1.14, 46.15], [0.05, 8.2, 46.15], [4.03, 7.36, 44.85], [0.97, 6.22, 44.85], [1.97, 8.35, 43.96], [5.03, 1.0, 43.95], [0.74, 1.25, 42.65], [3.8, 8.11, 42.65], [2.89, 6.08, 42.65], [5.95, 7.51, 42.65], [5.03, 1.0, 41.35], [1.97, 8.35, 41.35], [0.97, 6.22, 40.45], [4.03, 7.36, 40.45], [5.26, 5.98, 39.15], [2.2, 7.59, 39.15], [3.1, 1.14, 39.15], [0.05, 8.2, 39.15], [4.03, 7.36, 37.84], [0.97, 6.22, 37.85], [1.97, 8.35, 36.95], [5.03, 1.0, 36.95], [0.75, 1.26, 35.69], [3.8, 8.09, 35.65], [2.88, 6.08, 35.65], [5.95, 7.5, 35.65], [5.05, 1.01, 34.37], [1.92, 8.29, 34.4], [0.92, 6.19, 33.31], [4.0, 7.29, 33.43], [5.24, 5.98, 31.91], [2.16, 7.69, 32.25], [3.19, 1.11, 32.39], [6.01, 8.17, 32.15], [3.81, 7.56, 30.69], [1.09, 6.68, 30.61], [2.01, 4.15, 50.98], [5.07, 5.2, 50.98], [0.72, 5.42, 49.68], [3.78, 3.93, 49.68], [2.88, 1.9, 49.72], [5.94, 3.21, 49.72], [5.03, 5.21, 48.34], [1.97, 4.13, 48.34], [0.96, 2.0, 47.48], [4.02, 3.11, 47.48], [5.26, 1.75, 46.16], [2.2, 3.36, 46.16], [3.1, 5.38, 46.15], [0.05, 3.96, 46.15], [4.03, 3.12, 44.85], [0.97, 1.98, 44.85], [1.97, 4.11, 43.96], [5.03, 5.24, 43.95], [0.74, 5.49, 42.65], [3.8, 3.87, 42.65], [2.89, 1.84, 42.65], [5.95, 3.27, 42.65], [5.03, 5.24, 41.35], [1.97, 4.11, 41.35], [0.97, 1.98, 40.45], [4.03, 3.12, 40.45], [5.26, 1.74, 39.15], [2.2, 3.36, 39.15], [3.1, 5.38, 39.15], [0.05, 3.96, 39.15], [4.03, 3.12, 37.84], [0.97, 1.98, 37.85], [1.97, 4.11, 36.95], [5.03, 5.24, 36.95], [0.72, 5.48, 35.6], [3.78, 3.89, 35.61], [2.91, 1.84, 35.62], [5.94, 3.27, 35.63], [5.04, 5.24, 34.31], [1.98, 4.14, 34.29], [1.02, 2.01, 33.5], [4.04, 3.2, 33.37], [5.32, 1.76, 32.27], [2.21, 3.34, 31.97], [3.08, 5.42, 31.99], [0.05, 3.91, 32.03], [4.01, 2.67, 30.75], [1.1, 1.57, 30.98]], "relaxed_positions_A": [[4.24, 8.45, 6.62], [0.94, 8.11, 6.96], [2.3, 2.08, 7.75], [5.49, 6.58, 7.84], [2.77, 4.23, 7.85], [2.67, 8.47, 7.88], [5.8, 1.71, 7.33], [3.13, 6.5, 8.48], [4.81, 3.99, 8.15], [4.91, 0.51, 9.24], [2.18, 4.09, 9.87], [1.93, 0.25, 9.9], [0.15, 6.45, 10.24], [3.38, 2.09, 10.75], [6.12, 0.01, 10.84], [0.11, 4.24, 10.82], [2.77, 6.4, 10.9], [5.95, 2.03, 11.46], [4.36, 7.99, 11.94], [4.23, 4.68, 12.08], [1.17, 8.04, 12.55], [1.3, 4.73, 12.69], [2.8, 2.22, 13.18], [5.81, 6.37, 13.72], [3.06, 4.24, 13.8], [3.06, 8.48, 13.8], [0.31, 2.11, 13.88], [3.32, 6.26, 14.41], [4.82, 3.75, 14.9], [4.95, 0.44, 15.05], [1.89, 3.8, 15.52], [1.76, 0.49, 15.66], [0.26, 6.46, 16.15], [3.37, 2.13, 16.69], [0.0, 8.48, 16.77], [0.0, 4.24, 16.77], [2.75, 6.35, 16.84], [5.87, 2.02, 17.38], [4.36, 7.99, 17.87], [4.23, 4.68, 18.02], [1.17, 8.04, 18.48], [1.3, 4.73, 18.63], [2.8, 2.22, 19.12], [5.81, 6.37, 19.66], [3.06, 4.24, 19.73], [3.06, 8.48, 19.73], [0.31, 2.11, 19.81], [3.32, 6.26, 20.35], [4.82, 3.75, 20.84], [4.95, 0.44, 20.98], [1.89, 3.8, 21.45], [1.76, 0.49, 21.6], [0.26, 6.46, 22.09], [3.37, 2.13, 22.62], [0.0, 8.48, 22.7], [0.0, 4.24, 22.7], [2.75, 6.35, 22.78], [5.87, 2.02, 23.32], [4.36, 7.99, 23.81], [4.23, 4.68, 23.95], [1.17, 8.04, 24.42], [1.34, 4.77, 24.45], [2.94, 2.24, 25.12], [5.8, 6.33, 25.57], [3.01, 4.27, 25.62], [3.07, 8.42, 25.7], [0.12, 2.12, 25.8], [3.27, 6.27, 26.25], [4.68, 3.94, 26.91], [5.15, 0.09, 26.78], [1.63, 3.66, 27.12], [2.02, 0.2, 27.91], [0.51, 6.17, 27.88], [3.21, 2.31, 28.52], [0.08, 8.38, 28.62], [0.13, 4.24, 28.63], [2.9, 6.17, 28.8], [5.79, 2.2, 28.56], [4.88, 5.12, 29.87], [1.84, 4.05, 29.82], [2.01, 8.39, 50.96], [5.07, 0.96, 50.96], [0.72, 1.18, 49.65], [3.78, 8.17, 49.65], [2.88, 6.14, 49.69], [5.94, 7.45, 49.69], [5.03, 0.97, 48.32], [1.97, 8.37, 48.32], [0.96, 6.23, 47.45], [4.02, 7.35, 47.45], [5.26, 5.99, 46.14], [2.2, 7.6, 46.14], [3.1, 1.14, 46.13], [0.05, 8.2, 46.13], [4.03, 7.36, 44.82], [0.97, 6.22, 44.82], [1.97, 8.35, 43.93], [5.03, 1.0, 43.93], [0.74, 1.25, 42.63], [3.8, 8.11, 42.63], [2.89, 6.08, 42.63], [5.95, 7.51, 42.63], [5.03, 1.0, 41.32], [1.97, 8.35, 41.32], [0.97, 6.22, 40.43], [4.03, 7.36, 40.43], [5.26, 5.98, 39.12], [2.2, 7.59, 39.12], [3.11, 1.14, 39.12], [0.05, 8.2, 39.12], [4.03, 7.36, 37.82], [0.97, 6.22, 37.82], [1.97, 8.35, 36.93], [5.03, 1.0, 36.92], [0.75, 1.26, 35.67], [3.8, 8.09, 35.63], [2.88, 6.08, 35.63], [5.94, 7.5, 35.63], [5.04, 1.01, 34.36], [1.91, 8.29, 34.39], [0.93, 6.18, 33.3], [3.99, 7.29, 33.42], [5.24, 5.98, 31.92], [2.16, 7.69, 32.24], [3.19, 1.11, 32.39], [6.01, 8.16, 32.16], [3.8, 7.56, 30.7], [1.09, 6.67, 30.61], [2.01, 4.15, 50.96], [5.07, 5.2, 50.96], [0.72, 5.42, 49.65], [3.78, 3.93, 49.65], [2.88, 1.9, 49.69], [5.94, 3.21, 49.69], [5.03, 5.21, 48.32], [1.97, 4.13, 48.32], [0.96, 1.99, 47.45], [4.02, 3.11, 47.45], [5.26, 1.75, 46.14], [2.2, 3.36, 46.14], [3.1, 5.38, 46.13], [0.05, 3.96, 46.13], [4.03, 3.12, 44.82], [0.97, 1.98, 44.82], [1.97, 4.11, 43.93], [5.03, 5.24, 43.93], [0.74, 5.49, 42.63], [3.8, 3.87, 42.63], [2.89, 1.84, 42.63], [5.95, 3.27, 42.63], [5.03, 5.24, 41.32], [1.97, 4.11, 41.32], [0.97, 1.98, 40.43], [4.03, 3.12, 40.43], [5.26, 1.74, 39.12], [2.2, 3.36, 39.12], [3.11, 5.38, 39.12], [0.05, 3.96, 39.12], [4.03, 3.12, 37.82], [0.97, 1.98, 37.82], [1.97, 4.11, 36.93], [5.03, 5.24, 36.92], [0.72, 5.47, 35.59], [3.79, 3.89, 35.59], [2.91, 1.84, 35.6], [5.94, 3.27, 35.62], [5.04, 5.24, 34.29], [1.98, 4.14, 34.28], [1.02, 2.01, 33.49], [4.05, 3.21, 33.36], [5.32, 1.76, 32.26], [2.22, 3.34, 31.98], [3.08, 5.41, 31.98], [0.06, 3.91, 32.02], [4.01, 2.66, 30.74], [1.11, 1.55, 30.98]], "largest_force_eV_per_A": 0.026}, "notes_on_the_results": {"warnings": ["SrBiO₃'s bare levels, and so the dipole, are those of its partly filled plane, and may be far from a real surface's. So may the line-up, where the crystals hardly bond.", "In the slab of YF₃, the elements' potentials have shifted from the bulk's by amounts that differ by 0.37 eV, and their mean places its edges."]}, "run_times": ["structure search with the learned potential PET-MAD and D3 (176 atoms): 622 s on 16 vCPUs (AMD EPYC).", "r²SCAN+rVV10 potentials and edges of a bulk crystal in our DFT code, 2 runs (16 to 20 atoms): 5 to 9 s each on 16 vCPUs (AMD EPYC).", "HSE06 band edges of a bulk crystal in our DFT code (20 atoms): 9 s on 60 vCPUs (AMD EPYC).", "HSE06 band edges of a bulk crystal in our DFT code (16 atoms): 9 s on 16 vCPUs (Intel Xeon).", "r²SCAN+rVV10 relaxation of a slab in our DFT code, 5 runs (80 to 176 atoms): 54 to 587 s each on 16 vCPUs (AMD EPYC, Intel Xeon).", "r²SCAN+rVV10 single point of a slab in our DFT code, 5 runs (80 to 176 atoms): 52 to 377 s each on 16 vCPUs (AMD EPYC, Intel Xeon)."]}